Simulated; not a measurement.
{"formula": "LaMgB3O7", "space_group": "Cmme", "property": "infrared spectrum", "method": {"name": "r²SCAN, from the harmonic vibrations at Γ and the Born charges", "program": "dft", "known_error": "In our tests of r²SCAN on 200 measured infrared and Raman lines of 41 crystals, half of the frequencies were within 1.6% and nine in ten within 7%, soft ones worst, but no intensity was compared with a measurement."}, "notes": ["By symmetry, the optical modes are 8Ag + 6B1g + 7B2g + 9B3g, seen in Raman spectra alone; 12B1u + 11B2u + 9B3u, seen in infrared spectra alone; and 7Au, seen in neither.", "Only a few kinds of bond are examined in naming a mode's motion, so it may also stretch others.", "The lines are at their harmonic, transverse frequencies. Stability away from Γ wasn't calculated. Intensities are areas, averaged over directions and for a mole of the formula as it's written. A relative one has the largest as 100, and is null where symmetry forbids the line. Brackets give the direction of the field that is absorbed. Only the main shares of the kinetic energy are given.", "The remaining notes are on the crystal's structure and ground state.", "The gap in r²SCAN is typically 20 to 30% too narrow, by our tests."], "caution": "Some of these results are doubtful; see the notes after them.", "structure": {"cell": {"a": 8.055, "b": 11.858, "c": 4.594}, "sites": [["La", "4e", 0.25, 0.25, 0], ["Mg", "4c", 0, 0, 0], ["B", "4b", 0.25, 0, 0.5], ["B", "8m", 0, 0.135, 0.4589], ["O", "4g", 0, 0.25, 0.3239], ["O", "8m", 0, 0.1385, 0.7629], ["O", "16o", 0.1476, 0.0755, 0.3158]], "relaxed_in": "r²SCAN", "starting_structure": "a guess, made by putting other elements into another crystal's structure, and relaxing or resizing it with learned potentials"}, "values": {"infrared_active_lines": 32, "strongest_line_cm-1": 1192, "its_intensity_km_per_mol": 2814, "total_intensity_km_per_mol": 11194, "highest_polar_longitudinal_frequency_cm-1": 1357, "lines": [{"frequency_cm-1": 78, "symmetry": "B3u (∥ a)", "relative_intensity": 2, "raman_active": false, "kinetic_energy": "La 90%"}, {"frequency_cm-1": 105, "symmetry": "Au", "relative_intensity": null, "raman_active": false, "kinetic_energy": "La 96%"}, {"frequency_cm-1": 131, "symmetry": "B1u (∥ c)", "relative_intensity": 5, "raman_active": false, "kinetic_energy": "La 69%, O 19%"}, {"frequency_cm-1": 158, "symmetry": "B3u (∥ a)", "relative_intensity": 7, "raman_active": false, "kinetic_energy": "La 59%, O 27%"}, {"frequency_cm-1": 178, "symmetry": "B2u (∥ b)", "relative_intensity": 10, "raman_active": false, "kinetic_energy": "La 53%, O 35%"}, {"frequency_cm-1": 182, "symmetry": "B1u (∥ c)", "relative_intensity": 2, "raman_active": false, "kinetic_energy": "La 75%"}, {"frequency_cm-1": 208, "symmetry": "B2g", "relative_intensity": null, "raman_active": true, "kinetic_energy": "O 85%"}, {"frequency_cm-1": 248, "symmetry": "B1g", "relative_intensity": null, "raman_active": true, "kinetic_energy": "O 92%"}, {"frequency_cm-1": 249, "symmetry": "B3u (∥ a)", "relative_intensity": 11, "raman_active": false, "kinetic_energy": "O 53%, Mg 39%"}, {"frequency_cm-1": 267, "symmetry": "Au", "relative_intensity": null, "raman_active": false, "kinetic_energy": "O 56%, Mg 39%"}, {"frequency_cm-1": 291, "symmetry": "B2u (∥ b)", "relative_intensity": 0, "raman_active": false, "kinetic_energy": "O 47%, Mg 42%"}, {"frequency_cm-1": 303, "symmetry": "B1g", "relative_intensity": null, "raman_active": true, "kinetic_energy": "O 94%"}, {"frequency_cm-1": 304, "symmetry": "B3g", "relative_intensity": null, "raman_active": true, "kinetic_energy": "O 84%, B 16%"}, {"frequency_cm-1": 309, "symmetry": "B1u (∥ c)", "relative_intensity": 0, "raman_active": false, "kinetic_energy": "O 53%, Mg 36%"}, {"frequency_cm-1": 315, "symmetry": "B3u (∥ a)", "relative_intensity": 1, "raman_active": false, "kinetic_energy": "O 71%, Mg 27%"}, {"frequency_cm-1": 321, "symmetry": "Au", "relative_intensity": null, "raman_active": false, "kinetic_energy": "Mg 52%, O 37%"}, {"frequency_cm-1": 335, "symmetry": "B2g", "relative_intensity": null, "raman_active": true, "kinetic_energy": "O 93%"}, {"frequency_cm-1": 337, "symmetry": "Ag", "relative_intensity": null, "raman_active": true, "kinetic_energy": "O 83%, B 17%"}, {"frequency_cm-1": 360, "symmetry": "B3u (∥ a)", "relative_intensity": 0, "raman_active": false, "kinetic_energy": "O 79%, Mg 16%"}, {"frequency_cm-1": 369, "symmetry": "B1g", "relative_intensity": null, "raman_active": true, "kinetic_energy": "O 79%, B 21%"}, {"frequency_cm-1": 372, "symmetry": "B2u (∥ b)", "relative_intensity": 0, "raman_active": false, "kinetic_energy": "O 54%, Mg 39%"}, {"frequency_cm-1": 388, "symmetry": "B2g", "relative_intensity": null, "raman_active": true, "kinetic_energy": "O 95%"}, {"frequency_cm-1": 402, "symmetry": "B1u (∥ c)", "relative_intensity": 14, "raman_active": false, "kinetic_energy": "O 58%, Mg 38%"}, {"frequency_cm-1": 416, "symmetry": "B3g", "relative_intensity": null, "raman_active": true, "kinetic_energy": "O 75%, B 25%"}, {"frequency_cm-1": 423, "symmetry": "B2u (∥ b)", "relative_intensity": 5, "raman_active": false, "kinetic_energy": "Mg 68%, O 27%"}, {"frequency_cm-1": 434, "symmetry": "B3g", "relative_intensity": null, "raman_active": true, "kinetic_energy": "O 94%"}, {"frequency_cm-1": 441, "symmetry": "B1u (∥ c)", "relative_intensity": 10, "raman_active": false, "kinetic_energy": "O 58%, Mg 30%"}, {"frequency_cm-1": 474, "symmetry": "Au", "relative_intensity": null, "raman_active": false, "kinetic_energy": "O 94%"}, {"frequency_cm-1": 479, "symmetry": "Ag", "relative_intensity": null, "raman_active": true, "kinetic_energy": "O 93%"}, {"frequency_cm-1": 484, "symmetry": "B1u (∥ c)", "relative_intensity": 0, "raman_active": false, "kinetic_energy": "O 49%, Mg 48%"}, {"frequency_cm-1": 527, "symmetry": "B3u (∥ a)", "relative_intensity": 0, "raman_active": false, "kinetic_energy": "O 96%"}, {"frequency_cm-1": 547, "symmetry": "B2g", "relative_intensity": null, "raman_active": true, "kinetic_energy": "O 92%"}, {"frequency_cm-1": 550, "symmetry": "B2u (∥ b)", "relative_intensity": 0, "raman_active": false, "kinetic_energy": "O 62%, Mg 33%"}, {"frequency_cm-1": 554, "symmetry": "B1u (∥ c)", "relative_intensity": 0, "raman_active": false, "kinetic_energy": "O 70%, Mg 18%"}, {"frequency_cm-1": 555, "symmetry": "Ag", "relative_intensity": null, "raman_active": true, "kinetic_energy": "O 91%"}, {"frequency_cm-1": 560, "symmetry": "B3g", "relative_intensity": null, "raman_active": true, "kinetic_energy": "O 78%, B 22%"}, {"frequency_cm-1": 599, "symmetry": "B2g", "relative_intensity": null, "raman_active": true, "kinetic_energy": "O 57%, B 43%"}, {"frequency_cm-1": 616, "symmetry": "Au", "relative_intensity": null, "raman_active": false, "kinetic_energy": "O 99%"}, {"frequency_cm-1": 629, "symmetry": "B3u (∥ a)", "relative_intensity": 14, "raman_active": false, "kinetic_energy": "O 84%, B 16%"}, {"frequency_cm-1": 631, "symmetry": "B2u (∥ b)", "relative_intensity": 7, "raman_active": false, "kinetic_energy": "O 82%, B 17%"}, {"frequency_cm-1": 639, "symmetry": "Ag", "relative_intensity": null, "raman_active": true, "kinetic_energy": "O 97%"}, {"frequency_cm-1": 671, "symmetry": "B1g", "relative_intensity": null, "raman_active": true, "kinetic_energy": "O 72%, B 28%"}, {"frequency_cm-1": 701, "symmetry": "B2u (∥ b)", "relative_intensity": 57, "raman_active": false, "kinetic_energy": "B 49%, O 48%", "motion": "stretches B–O"}, {"frequency_cm-1": 708, "symmetry": "B3g", "relative_intensity": null, "raman_active": true, "kinetic_energy": "O 63%, B 37%", "motion": "stretches B–O"}, {"frequency_cm-1": 729, "symmetry": "B3u (∥ a)", "relative_intensity": 87, "raman_active": false, "kinetic_energy": "B 63%, O 36%", "motion": "stretches B–O"}, {"frequency_cm-1": 736, "symmetry": "B1u (∥ c)", "relative_intensity": 0, "raman_active": false, "kinetic_energy": "O 81%, B 16%"}, {"frequency_cm-1": 740, "symmetry": "Au", "relative_intensity": null, "raman_active": false, "kinetic_energy": "O 60%, B 40%"}, {"frequency_cm-1": 745, "symmetry": "B1g", "relative_intensity": null, "raman_active": true, "kinetic_energy": "B 54%, O 46%", "motion": "stretches B–O"}, {"frequency_cm-1": 775, "symmetry": "B3g", "relative_intensity": null, "raman_active": true, "kinetic_energy": "O 68%, B 32%", "motion": "stretches B–O"}, {"frequency_cm-1": 775, "symmetry": "B2g", "relative_intensity": null, "raman_active": true, "kinetic_energy": "O 61%, B 39%", "motion": "stretches B–O"}, {"frequency_cm-1": 780, "symmetry": "B2u (∥ b)", "relative_intensity": 0, "raman_active": false, "kinetic_energy": "O 73%, B 25%"}, {"frequency_cm-1": 799, "symmetry": "Ag", "relative_intensity": null, "raman_active": true, "kinetic_energy": "O 91%"}, {"frequency_cm-1": 803, "symmetry": "B1u (∥ c)", "relative_intensity": 0, "raman_active": false, "kinetic_energy": "O 73%, B 26%"}, {"frequency_cm-1": 813, "symmetry": "B3g", "relative_intensity": null, "raman_active": true, "kinetic_energy": "O 71%, B 29%", "motion": "stretches B–O"}, {"frequency_cm-1": 816, "symmetry": "B2u (∥ b)", "relative_intensity": 50, "raman_active": false, "kinetic_energy": "O 65%, B 35%", "motion": "stretches B–O"}, {"frequency_cm-1": 857, "symmetry": "Ag", "relative_intensity": null, "raman_active": true, "kinetic_energy": "O 66%, B 34%"}, {"frequency_cm-1": 918, "symmetry": "B1u (∥ c)", "relative_intensity": 0, "raman_active": false, "kinetic_energy": "B 67%, O 31%", "motion": "stretches B–O"}, {"frequency_cm-1": 944, "symmetry": "B1u (∥ c)", "relative_intensity": 0, "raman_active": false, "kinetic_energy": "B 61%, O 38%", "motion": "stretches B–O"}, {"frequency_cm-1": 955, "symmetry": "B1g", "relative_intensity": null, "raman_active": true, "kinetic_energy": "B 84%, O 16%", "motion": "stretches B–O"}, {"frequency_cm-1": 971, "symmetry": "B3u (∥ a)", "relative_intensity": 4, "raman_active": false, "kinetic_energy": "B 90%", "motion": "stretches B–O"}, {"frequency_cm-1": 985, "symmetry": "Au", "relative_intensity": null, "raman_active": false, "kinetic_energy": "O 54%, B 44%", "motion": "stretches B–O"}, {"frequency_cm-1": 995, "symmetry": "B2g", "relative_intensity": null, "raman_active": true, "kinetic_energy": "B 84%, O 16%", "motion": "stretches B–O"}, {"frequency_cm-1": 996, "symmetry": "Ag", "relative_intensity": null, "raman_active": true, "kinetic_energy": "O 52%, B 48%", "motion": "stretches B–O"}, {"frequency_cm-1": 1040, "symmetry": "B2u (∥ b)", "relative_intensity": 7, "raman_active": false, "kinetic_energy": "B 61%, O 38%", "motion": "stretches B–O"}, {"frequency_cm-1": 1085, "symmetry": "B3g", "relative_intensity": null, "raman_active": true, "kinetic_energy": "B 67%, O 33%", "motion": "stretches B–O"}, {"frequency_cm-1": 1099, "symmetry": "B3g", "relative_intensity": null, "raman_active": true, "kinetic_energy": "B 66%, O 34%", "motion": "stretches B–O"}, {"frequency_cm-1": 1105, "symmetry": "B2u (∥ b)", "relative_intensity": 1, "raman_active": false, "kinetic_energy": "B 67%, O 32%", "motion": "stretches B–O"}, {"frequency_cm-1": 1142, "symmetry": "Ag", "relative_intensity": null, "raman_active": true, "kinetic_energy": "B 74%, O 26%", "motion": "stretches B–O"}, {"frequency_cm-1": 1192, "symmetry": "B1u (∥ c)", "relative_intensity": 100, "raman_active": false, "kinetic_energy": "B 78%, O 22%", "motion": "stretches B–O"}]}, "ground_state": {"method": "r²SCAN", "program": "dft", "energy_above_hull_meV_per_atom": 1, "magnetic_order": "none"}, "notes_on_the_results": {"notes": ["The second strongest line, at 729 cm⁻¹, is 87% as strong as the strongest, so a small error could make them change places.", "The Born charges, as means over directions and each element's atoms, are 4.14 for La, 2.05 for Mg, 2.51 for B and −1.96 for O. A line's dipole needn't follow from the mean Born charges, since their principal values run from −2.55 to −1.40 for O."]}, "run_times": {"this_property": ["r²SCAN DFPT Γ-point phonons, permittivity and Born charges with their ground state (24 atoms, 54 k-points, further k-points of its own for the field's response): 37 s on 16 vCPUs (AMD EPYC)."]}}